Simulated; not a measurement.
{"series": "Ions by the loss of Cl from Ta(NtBu)Clₙ, in the gas", "what_changes": "the number of Cl ligands, n", "about": "These values are gathered from the members' own records, and the series may have further members that aren't given here. A pair of members is compared in the methods that have both. The methods disagree on it if two put it in opposite orders, each by more than any stated margin, and it's otherwise too close to tell if one is within that margin. Signs are counted likewise. A percentage is null where the mean size is within the margin. Agreement between methods doesn't show that they're right.", "quantities": [{"quantity": "the threshold at 0 K of dissociative attachment, with the electron on what is lost, in eV", "methods_and_checks": ["A threshold is the least energy that an electron has to bring for the parts at rest, with no barrier or resonance calculated, and a negative one means that the step gives out energy. Single points in PySCF, in a triple-zeta basis with diffuse functions (quadruple zeta for CCSD(T)), on ωB97X-D3(BJ) structures, with a shared spin–orbit shift and, unless the value is vertical, zero-point energy. A member may never have been made. Each ion has the lowest form that any start reached. Other isomers weren't searched for, and may lie lower. Thresholds of attachment aren't checked against measurements."], "members": [{"member": "e⁻ + Ta(NtBu)Cl → Ta(NtBu) + Cl⁻", "note": "In ωB97M-V, Ta(NtBu)Cl is a mixture of spins (⟨S²⟩ is 0.54, against 0.00 for a pure singlet), and no energy is corrected for that.", "ωB97M-V": 0.94, "PBE0-D3(BJ)": 1.09, "r²SCAN-D4": 1.25, "B2GP-PLYP-D3(BJ)": 1.0, "CCSD(T)": 0.9}, {"member": "e⁻ + Ta(NtBu)Cl3 → Ta(NtBu)Cl2 + Cl⁻", "ωB97M-V": 1.3, "PBE0-D3(BJ)": 1.38, "r²SCAN-D4": 1.4, "B2GP-PLYP-D3(BJ)": 1.5}], "agreement": {"margin": 0.05, "all methods": {"on_each_member's_sign": {"agree": 2, "disagree": 0}, "on_each_pair's_order": {"agree": 1, "disagree": 0}}, "PBE0-D3(BJ) against ωB97M-V": {"on_each_member's_sign": {"agree": 2, "disagree": 0}, "on_each_pair's_order": {"agree": 1, "disagree": 0}, "mean_difference": 0.115, "mean_absolute_difference_as_percent_of_the_mean_size": 10.3, "mean_absolute_difference_in_changes_between_members_as_percent_of_their_mean_size": 19.4}, "r²SCAN-D4 against ωB97M-V": {"on_each_member's_sign": {"agree": 2, "disagree": 0}, "on_each_pair's_order": {"agree": 1, "disagree": 0}, "mean_difference": 0.205, "mean_absolute_difference_as_percent_of_the_mean_size": 18.3, "mean_absolute_difference_in_changes_between_members_as_percent_of_their_mean_size": 58.3}, "B2GP-PLYP-D3(BJ) against ωB97M-V": {"on_each_member's_sign": {"agree": 2, "disagree": 0}, "on_each_pair's_order": {"agree": 1, "disagree": 0}, "mean_difference": 0.13, "mean_absolute_difference_as_percent_of_the_mean_size": 11.6, "mean_absolute_difference_in_changes_between_members_as_percent_of_their_mean_size": 38.9}}}]}